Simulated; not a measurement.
{"formula": "RaAl2Sb2O7", "space_group": "R32", "property": "Bader charges", "method": {"name": "r²SCAN, with Bader's analysis of the density", "program": "our DFT code", "known_error": "In our tests on over 100 crystals, our DFT code's and VASP's mean charges of an element differed by 0.01 e in the median, and by about 0.3 e at most, in perchlorates, where our DFT code's match a calculation with all the electrons."}, "notes": ["Sites are numbered by element in the order of the structure's list, and are given only where an element's atoms differ by 0.05 e or more.", "A Bader charge is not an oxidation state: in a salt it's usually smaller, and in an alloy it also counts how the atoms share the space.", "Our own script averages the atoms' charges, and gives any maximum of the density on a bond between two like atoms of a non-metal or metalloid to those atoms.", "The values leave out spin–orbit coupling.", "The remaining notes are on the crystal's structure and ground state.", "Nearly all the compounds of Ra from which the hull is built are copies of like elements' compounds, so a missing competing phase is likelier than usual.", "The gap in r²SCAN is typically 20 to 30% too narrow, by our tests."], "structure": {"cell": {"a": 5.509, "c": 24.323}, "sites": [["Ra", "3a", 0, 0, 0], ["Al", "6c", 0, 0, 0.4296], ["Sb", "6c", 0, 0, 0.2202], ["O", "3b", 0, 0, 0.5], ["O", "18f", 0.0001, 0.5769, 0.9301]], "relaxed_in": "r²SCAN", "starting_structure": "a guess, made by putting other elements into another crystal's structure, with its cell estimated from like compounds, by learned potentials and a fit to DFT's volumes"}, "values": {"mean_charges_e": {"Ra": 1.74, "Al": 2.56, "Sb": 1.86, "O": -1.51}, "charges_of_unlike_sites_e": {"O1": -1.7, "O2": -1.48}, "mean_basin_volumes_Å3": {"Ra": 30.4, "Al": 3.5, "Sb": 24.2, "O": 18.2}}, "ground_state": {"method": "r²SCAN", "program": "our DFT code", "energy_above_hull_meV_per_atom": 0, "magnetic_order": "none"}, "run_times": {"this_property": ["Our DFT code, r²SCAN single point with Bader charges (12 atoms, 196 k-points): 25 s on 4 vCPUs (Intel Xeon)."]}}